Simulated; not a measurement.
{"material": "Pna2₁ CdP₂(010) on P-4m2 HgCdTe₂(100) [zincblende (110)]", "family": "junctions of semiconductors and insulators", "design": {"substrate": "HgCdTe2", "film": "CdP2", "fit": 1}, "method": "One abrupt interface between two stoichiometric slabs in vacuum, at 0 K, with the film strained to the substrate. Indices are on the axes of each space group's standard setting. Each crystal was relaxed beforehand in r²SCAN+rVV10 in VASP. The learned potential PET-MAD ranked its faces and endings, and with D3 chose the arrangement, and but for magnetic metals and some other magnets set the film's thinning and inner displacements and each slab's far face, which DFT holds as they are. r²SCAN+rVV10 in our DFT code (PAW, 480 eV, dipole correction) relaxed up to 6 Å on each side of the interface, and the same atoms of each slab alone, for up to three pairs of endings. The values are those of the pair with the highest work of separation less the cost of its two cuts, which is the potential's less what the bare slabs gain in DFT. Band edges are those of the unstrained bulk crystals in HSE06, plus any spin–orbit shift from r²SCAN in VASP, lined up by the atoms' potentials in each slab's middle, and followed to the interface along any field there.", "check_against_measurements": {"summary": "The valence offsets were compared with published measurements on 103 pairs, whatever face was measured, and the conduction offsets on 40, many of them derived from measured gaps. They were 0.91 and 0.93 eV off (root mean square). Half of the valence offsets were within 0.38 eV, but 19 missed by over 1 eV, and the worst by 3.9 eV. Sorted afterwards, those with a face that is said to be made neutral by a partly filled plane, or with a warning of a field, did no better than predicting no change, and those with a gap of over 6 eV were about 1.2 eV off. The work and the dipole are unchecked. About a fifth of the library was added after this comparison: most of its magnets, ordered alloys and semimetals, every crystal of over 24 atoms, and those with Pr, Nd or a noble gas.", "properties": {"valence offset": {"bar": "missed, with a mean error in a change of 0.92 eV, against a bar of 0.35 and 1.76 for predicting no change", "least_change_taken_as_resolved": "0.95 eV"}, "conduction offset": {"bar": "missed, with a mean error in a change of 0.70 eV, against a bar of 0.35 and 1.42 for predicting no change", "least_change_taken_as_resolved": "0.95 eV"}}}, "warnings": ["Spin–orbit coupling may close or invert HgCdTe₂'s gap, which these edges don't allow for, so they may be out by a few tenths of an eV.", "Under this face, HgCdTe₂'s ordered cell has planes with unlike shares of Hg and Cd, where a random alloy's are alike. So its bare levels and the values belong to this ordering and ending, and needn't be the alloy's.", "HgCdTe₂ is a small ordered cell, which stands for a crystal whose mixed atoms are usually disordered. Its gap and band edges may differ from a random one's by a few tenths of an eV.", "Nothing tests how far the two crystals would react in time, or whether this interface could be grown. Other faces, endings or oxygen contents can give very different values."], "caution": "Some of these results are doubtful; see the notes after them.", "substrate": {"formula": "HgCdTe2", "space_group": "P-4m2", "lattice_lengths_A": [4.609, 4.609, 6.555], "face": "(100)", "cells_in_the_ending": 1, "outer_planes_before_relaxing": "HgTe, CdTe at 2.3 Å", "on_the_relaxed_bare_face": "each element's outermost atom lies at a depth of 0.0 Å for Te, 0.8 Å for Hg and 2.4 Å for Cd", "hse06_gap_eV": 0.43, "r2scan_rvv10_gap_without_spin_orbit_coupling_eV": 0.29, "spin_orbit_coupling_included": true, "bare_ionisation_energy_eV": 5.21, "bare_electron_affinity_eV": 4.77}, "film": {"formula": "CdP2", "space_group": "Pna2_1", "lattice_lengths_A": [9.919, 5.402, 5.17], "face": "(010)", "cells_in_the_ending": 1, "outer_planes_before_relaxing": "Cd, P at 0.9 Å, P at 1.8 Å, CdP at 2.6 Å (the cut goes through a plane of P₂, and leaves it partly filled, with P)", "on_the_relaxed_bare_face": "each element's outermost atom lies at a depth of 0.0 Å for Cd and 0.4 Å for P", "note": "The lattice lengths are the unstrained crystal's, and the bare levels the strained film's.", "hse06_gap_eV": 2.12, "r2scan_rvv10_gap_without_spin_orbit_coupling_eV": 1.6, "spin_orbit_coupling_included": true, "bare_ionisation_energy_eV": 4.43, "bare_electron_affinity_eV": 2.32}, "fit": "3 cells of CdP₂(010) on 5 of HgCdTe₂(100), with [101] along [02-1], in 151.1 Å² and 226 atoms; the film is strained by +1.3% and −3.0% in the plane and +1.0% along its normal", "values": {"valence_offset_eV": -0.15, "conduction_offset_eV": 1.54, "work_of_separation_J_per_m2": 0.47, "shortest_distance_across_A": 2.43, "interface_dipole_eV": -0.92, "alignment": "between types I and II, as the two valence edges are nearly level"}, "standard_errors": {}, "definitions": {"valence_offset_eV": "The film's valence edge less the substrate's.", "conduction_offset_eV": "The film's conduction edge less the substrate's.", "work_of_separation_J_per_m2": "The energy to part the interface into two relaxed slabs, with the film still strained.", "shortest_distance_across_A": "The shortest distance between an atom of the substrate and one of the film.", "interface_dipole_eV": "How far joining raises the film's levels against the substrate's, from where a common vacuum level puts them."}, "search": ["the learned potential PET-MAD, with D3's dispersion, relaxed 32 placings of 2 pairs of endings, and has a work of separation of 0.60 J/m² for this one", "HgCdTe₂ ends, before relaxing and in one cell of its face, in HgTe, CdTe at 2.3 Å", "CdP₂ ends, before relaxing and in one cell of its face, in Cd, P at 0.9 Å, P at 1.8 Å, CdP at 2.6 Å (the cut goes through a plane of P₂, and leaves it partly filled, with P)", "HgCdTe₂'s indices are on its ordered cell's axes, and its (100) is the (110) face of its parent zincblende"], "other_endings": ["in the same DFT with HgCdTe₂ ending in CdTe, HgTe at 2.3 Å, which ranks 0.09 J/m² behind: valence offset +0.54 eV, conduction offset +2.23 eV, dipole −0.12 eV and work of separation 0.38 J/m², with a bare ionisation energy of 5.10 eV for HgCdTe₂ and P–Cd nearest across (its joined cell's furthest atom, of Cd, moved 1.21 Å; less sure, for charge in r²SCAN's own bands and a rearranged joined cell)"], "bonding": "shortest distance across 2.43 Å (P–Hg, the film's atom first); contacts within 1.17 times their covalent radii and 0.7 Å of both atoms' shortest: P–Hg 1.3 per nm² at 2.43–2.59 Å, Cd–Hg 0.7 per nm² at 2.76 Å, Cd–Te 3.3 per nm² at 2.76–3.14 Å", "structure": {"cell_A": [[-9.218, 6.555, 0.0], [-4.609, -13.11, 0.0], [0.0, 0.0, 56.0]], "symbols": "Cd Te Hg Te Cd Te Hg Te Cd Te Hg Te Cd Te Hg Te Cd Te Hg Te Cd Te Hg Te Cd Te Hg Te Cd Te Hg Te Cd Te Hg Te Cd Te Hg Te Cd Te Hg Te Cd Te Hg Te Cd Te Hg Te Cd Te Hg Te Cd Te Hg Te Cd Te Hg Te Cd Te Hg Te Cd Te Hg Te Cd Te Hg Te Cd Te Hg Te Cd Te Hg Te Cd Te Hg Te Cd Te Hg Te Cd Te Hg Te Cd Te Hg Te Cd P P P Cd P P Cd P P Cd P P Cd P P Cd P P Cd P P Cd P P Cd P P Cd P P Cd P P Cd P P Cd P P P Cd Cd P P P Cd P P Cd P P Cd P P Cd P P Cd P P Cd P P Cd P P Cd P P Cd P P Cd P P Cd P P Cd P P P Cd Cd P P P Cd P P Cd P P Cd P P Cd P P Cd P P Cd P P Cd P P Cd P P Cd P P Cd P P Cd P P Cd P P P Cd", "substrate_atoms": 100, "positions_from_the_learned_potential_A": [[-6.91, -3.71, 7.77], [-9.21, -5.04, 6.95], [-9.22, -6.44, 9.37], [-6.91, -1.58, 9.54], [-6.91, -3.28, 11.79], [-9.22, -4.91, 11.79], [-9.22, -6.56, 14.1], [-6.91, -1.65, 14.1], [-6.91, -3.28, 16.4], [-9.22, -4.91, 16.4], [-9.22, -6.56, 18.71], [-6.91, -1.65, 18.71], [-6.91, -3.28, 21.01], [-9.22, -4.91, 21.01], [-9.22, -6.56, 23.31], [-6.91, -1.65, 23.31], [-6.42, -3.36, 25.49], [-9.14, -4.43, 25.16], [-10.05, -6.22, 26.88], [-7.09, -1.9, 27.82], [-6.91, 2.85, 7.77], [-9.21, 1.51, 6.95], [-9.22, 0.12, 9.37], [-11.52, -8.14, 9.54], [-6.91, 3.28, 11.79], [-9.22, 1.65, 11.79], [-9.22, 0.0, 14.1], [-6.91, 4.91, 14.1], [-6.91, 3.28, 16.4], [-9.22, 1.65, 16.4], [-9.22, 0.0, 18.71], [-6.91, 4.91, 18.71], [-6.91, 3.28, 21.01], [-9.22, 1.65, 21.01], [-9.22, 0.0, 23.31], [-6.91, 4.91, 23.31], [-6.89, 3.25, 25.66], [-9.2, 1.51, 25.8], [-9.73, -0.68, 27.67], [-11.7, -8.01, 27.99], [-2.3, -3.71, 7.77], [-4.61, -5.04, 6.95], [-4.61, -6.44, 9.37], [-2.3, -1.58, 9.54], [-2.3, -3.28, 11.79], [-4.61, -4.91, 11.79], [-4.61, -6.56, 14.1], [-2.3, -1.65, 14.1], [-2.3, -3.28, 16.4], [-4.61, -4.91, 16.4], [-4.61, -6.56, 18.71], [-2.3, -1.65, 18.71], [-2.3, -3.28, 21.01], [-4.61, -4.91, 21.01], [-4.61, -6.56, 23.31], [-2.3, -1.65, 23.31], [-2.32, -3.36, 25.64], [-4.42, -5.22, 25.87], [-7.52, -4.14, 29.7], [-2.28, -2.08, 28.32], [-6.91, -10.26, 7.77], [-4.61, 1.51, 6.95], [-4.61, 0.12, 9.37], [-6.91, -8.14, 9.54], [-6.91, -9.83, 11.79], [-4.61, 1.65, 11.79], [-4.61, 0.0, 14.1], [-6.91, -8.2, 14.1], [-6.91, -9.83, 16.4], [-4.61, 1.65, 16.4], [-4.61, 0.0, 18.71], [-6.91, -8.2, 18.71], [-6.91, -9.83, 21.01], [-4.61, 1.65, 21.01], [-4.61, 0.0, 23.31], [-6.91, -8.2, 23.31], [-7.23, -9.75, 25.67], [-4.69, 1.48, 25.81], [-5.77, 0.35, 28.47], [-7.2, -7.44, 27.24], [-11.52, -3.71, 7.77], [-4.61, -11.6, 6.95], [-4.61, -12.99, 9.37], [-11.52, -1.58, 9.54], [-11.52, -3.28, 11.79], [-4.61, -11.46, 11.79], [0.0, 0.0, 14.1], [-11.52, -1.65, 14.1], [-11.52, -3.28, 16.4], [-4.61, -11.46, 16.4], [0.0, 0.0, 18.71], [-11.52, -1.65, 18.71], [-11.52, -3.28, 21.01], [-4.61, -11.46, 21.01], [0.0, 0.0, 23.31], [-11.52, -1.65, 23.31], [-11.72, -3.18, 25.56], [-4.85, -11.36, 25.52], [-0.58, -0.22, 27.33], [-11.58, -2.65, 28.21], [-5.86, -10.22, 49.05], [-8.2, -9.56, 48.62], [-4.09, -9.28, 47.56], [-7.51, -8.11, 47.16], [-11.76, -4.35, 46.39], [-5.64, -8.72, 46.12], [-12.49, -6.76, 45.98], [-9.2, -8.67, 45.26], [-9.73, -3.93, 44.94], [-11.06, -7.16, 44.38], [-5.6, -10.33, 44.11], [-10.22, -5.37, 43.4], [-7.9, -9.7, 43.18], [-7.89, 4.97, 42.49], [-4.15, -9.32, 42.27], [-7.51, -8.29, 41.6], [-11.56, -4.35, 41.42], [-5.53, -8.73, 40.72], [-12.45, -6.55, 40.44], [-9.26, -8.72, 39.73], [-9.82, -3.92, 39.56], [-11.06, -7.13, 38.9], [-5.59, -10.33, 38.68], [-10.21, -5.33, 37.97], [-7.9, -9.7, 37.72], [-7.89, 4.97, 37.03], [-4.15, -9.32, 36.81], [-7.51, -8.29, 36.14], [-11.56, -4.35, 35.96], [-5.54, -8.73, 35.28], [-12.45, -6.56, 35.03], [-9.29, -8.77, 34.31], [-9.84, -3.89, 34.06], [-10.98, -7.06, 33.53], [-5.5, -10.4, 33.31], [-10.36, -5.25, 32.45], [-7.89, -9.86, 32.47], [-7.94, 4.85, 31.96], [-4.0, -9.46, 31.48], [-7.36, -8.34, 31.03], [-5.57, -9.17, 30.05], [-8.88, -8.73, 29.03], [-10.47, -1.48, 49.05], [-3.59, -7.38, 48.62], [-8.7, -0.54, 47.56], [-2.9, -5.92, 47.16], [-7.15, -2.17, 46.39], [-10.25, 0.02, 46.12], [-7.88, -4.58, 45.98], [-4.59, -6.49, 45.26], [-5.13, -1.75, 44.94], [-6.46, -4.98, 44.38], [-10.21, -1.59, 44.11], [-5.61, -3.19, 43.4], [-3.29, -7.51, 43.18], [-7.89, -5.96, 42.49], [-8.76, -0.58, 42.27], [-2.9, -6.11, 41.6], [-6.96, -2.17, 41.42], [-10.14, 0.01, 40.72], [-7.84, -4.36, 40.44], [-4.65, -6.54, 39.73], [-5.21, -1.74, 39.56], [-6.45, -4.95, 38.9], [-10.2, -1.59, 38.68], [-5.6, -3.15, 37.97], [-3.29, -7.51, 37.72], [-7.89, -5.96, 37.03], [-8.76, -0.58, 36.81], [-2.9, -6.11, 36.14], [-6.96, -2.17, 35.96], [-10.15, -0.03, 35.25], [-7.89, -4.34, 35.01], [-4.66, -6.53, 34.26], [-5.21, -1.75, 34.11], [-6.45, -4.9, 33.5], [-10.17, -1.54, 33.07], [-5.83, -3.04, 32.49], [-3.35, -7.49, 32.23], [-7.98, -5.96, 31.7], [-8.75, -0.48, 31.21], [-3.15, -6.11, 30.55], [-10.22, 0.46, 29.95], [-4.54, -7.33, 28.55], [-5.86, 0.7, 49.05], [-8.2, 1.36, 48.62], [-4.09, 1.64, 47.56], [-7.51, 2.82, 47.16], [-2.55, 0.02, 46.39], [-5.64, 2.21, 46.12], [-3.27, -2.39, 45.98], [-9.2, 2.25, 45.26], [-5.13, -12.67, 44.94], [-1.85, -2.79, 44.38], [-5.6, 0.59, 44.11], [-1.0, -1.0, 43.4], [-7.9, 1.23, 43.18], [-3.28, -3.78, 42.49], [-4.15, 1.6, 42.27], [-7.51, 2.63, 41.6], [-2.35, 0.02, 41.42], [-5.53, 2.19, 40.72], [-3.23, -2.18, 40.44], [-9.26, 2.2, 39.73], [-5.21, -12.66, 39.56], [-1.84, -2.76, 38.9], [-5.59, 0.59, 38.68], [-0.99, -0.96, 37.97], [-7.9, 1.23, 37.72], [-3.28, -3.78, 37.03], [-4.15, 1.6, 36.81], [-7.51, 2.63, 36.14], [-2.35, 0.02, 35.96], [-5.56, 2.15, 35.27], [-3.23, -2.2, 34.97], [-9.27, 2.17, 34.27], [-0.59, 0.36, 34.1], [-1.85, -2.79, 33.4], [-5.52, 0.57, 33.16], [-1.11, -0.91, 32.43], [-7.87, 1.23, 32.29], [-3.54, -3.93, 31.79], [-3.92, 1.45, 31.38], [-7.38, 2.7, 30.79], [-5.34, 2.24, 29.96], [-9.51, 2.78, 29.27]], "relaxed_positions_A": [[-6.91, -3.71, 7.77], [-9.21, -5.04, 6.95], [-9.22, -6.44, 9.37], [-6.91, -1.58, 9.54], [-6.91, -3.28, 11.79], [-9.22, -4.91, 11.79], [-9.22, -6.56, 14.1], [-6.91, -1.65, 14.1], [-6.91, -3.28, 16.4], [-9.22, -4.91, 16.4], [-9.22, -6.56, 18.71], [-6.91, -1.65, 18.71], [-6.91, -3.28, 21.01], [-9.22, -4.91, 21.01], [-9.22, -6.56, 23.31], [-6.91, -1.65, 23.31], [-6.34, -3.29, 25.54], [-9.04, -4.45, 25.16], [-9.99, -6.22, 26.89], [-7.1, -1.92, 27.86], [-6.91, 2.85, 7.77], [-9.21, 1.51, 6.95], [-9.22, 0.12, 9.37], [-11.52, -8.14, 9.54], [-6.91, 3.28, 11.79], [-9.22, 1.65, 11.79], [-9.22, 0.0, 14.1], [-6.91, 4.91, 14.1], [-6.91, 3.28, 16.4], [-9.22, 1.65, 16.4], [-9.22, 0.0, 18.71], [-6.91, 4.91, 18.71], [-6.91, 3.28, 21.01], [-9.22, 1.65, 21.01], [-9.22, 0.0, 23.31], [-6.91, 4.91, 23.31], [-6.86, 3.27, 25.69], [-9.18, 1.54, 25.75], [-9.69, -0.58, 27.7], [-11.63, -7.99, 28.0], [-2.3, -3.71, 7.77], [-4.61, -5.04, 6.95], [-4.61, -6.44, 9.37], [-2.3, -1.58, 9.54], [-2.3, -3.28, 11.79], [-4.61, -4.91, 11.79], [-4.61, -6.56, 14.1], [-2.3, -1.65, 14.1], [-2.3, -3.28, 16.4], [-4.61, -4.91, 16.4], [-4.61, -6.56, 18.71], [-2.3, -1.65, 18.71], [-2.3, -3.28, 21.01], [-4.61, -4.91, 21.01], [-4.61, -6.56, 23.31], [-2.3, -1.65, 23.31], [-2.28, -3.35, 25.64], [-4.38, -5.2, 25.83], [-7.46, -4.26, 29.71], [-2.28, -2.0, 28.26], [-6.91, -10.26, 7.77], [-4.61, 1.51, 6.95], [-4.61, 0.12, 9.37], [-6.91, -8.14, 9.54], [-6.91, -9.83, 11.79], [-4.61, 1.65, 11.79], [-4.61, 0.0, 14.1], [-6.91, -8.2, 14.1], [-6.91, -9.83, 16.4], [-4.61, 1.65, 16.4], [-4.61, 0.0, 18.71], [-6.91, -8.2, 18.71], [-6.91, -9.83, 21.01], [-4.61, 1.65, 21.01], [-4.61, 0.0, 23.31], [-6.91, -8.2, 23.31], [-7.19, -9.79, 25.65], [-4.67, 1.48, 25.79], [-5.77, 0.3, 28.51], [-7.08, -7.51, 27.29], [-11.52, -3.71, 7.77], [-4.61, -11.6, 6.95], [-4.61, -12.99, 9.37], [-11.52, -1.58, 9.54], [-11.52, -3.28, 11.79], [-4.61, -11.46, 11.79], [0.0, 0.0, 14.1], [-11.52, -1.65, 14.1], [-11.52, -3.28, 16.4], [-4.61, -11.46, 16.4], [0.0, 0.0, 18.71], [-11.52, -1.65, 18.71], [-11.52, -3.28, 21.01], [-4.61, -11.46, 21.01], [0.0, 0.0, 23.31], [-11.52, -1.65, 23.31], [-11.63, -3.23, 25.55], [-4.78, -11.36, 25.51], [-0.47, -0.24, 27.31], [-11.5, -2.65, 28.18], [-5.87, -10.23, 49.05], [-8.22, -9.57, 48.63], [-4.1, -9.29, 47.56], [-7.52, -8.11, 47.16], [-11.78, -4.36, 46.39], [-5.65, -8.72, 46.12], [-12.5, -6.77, 45.98], [-9.21, -8.68, 45.26], [-9.75, -3.94, 44.94], [-11.08, -7.17, 44.38], [-5.62, -10.34, 44.12], [-10.24, -5.38, 43.4], [-7.92, -9.7, 43.18], [-7.91, 4.96, 42.49], [-4.16, -9.33, 42.27], [-7.53, -8.3, 41.6], [-11.58, -4.36, 41.42], [-5.55, -8.74, 40.72], [-12.47, -6.56, 40.44], [-9.27, -8.73, 39.73], [-9.83, -3.93, 39.56], [-11.08, -7.14, 38.9], [-5.6, -10.34, 38.68], [-10.23, -5.34, 37.98], [-7.92, -9.7, 37.72], [-7.91, 4.96, 37.03], [-4.16, -9.33, 36.81], [-7.53, -8.3, 36.14], [-11.58, -4.36, 35.96], [-5.55, -8.7, 35.27], [-12.47, -6.57, 35.01], [-9.32, -8.75, 34.37], [-9.87, -3.9, 34.03], [-11.0, -7.09, 33.5], [-5.59, -10.42, 33.38], [-10.37, -5.28, 32.42], [-7.96, -9.89, 32.49], [-7.98, 4.84, 31.95], [-3.92, -9.46, 31.63], [-7.27, -8.4, 31.09], [-5.52, -9.42, 30.21], [-8.78, -8.83, 29.02], [-10.48, -1.49, 49.05], [-3.61, -7.38, 48.63], [-8.71, -0.55, 47.56], [-2.92, -5.93, 47.16], [-7.17, -2.17, 46.39], [-10.26, 0.02, 46.12], [-7.89, -4.58, 45.98], [-4.61, -6.49, 45.26], [-5.14, -1.75, 44.94], [-6.47, -4.98, 44.38], [-10.23, -1.6, 44.12], [-5.63, -3.19, 43.4], [-3.31, -7.52, 43.18], [-7.91, -5.97, 42.49], [-8.77, -0.59, 42.27], [-2.92, -6.11, 41.6], [-6.97, -2.17, 41.42], [-10.16, 0.0, 40.72], [-7.86, -4.37, 40.44], [-4.66, -6.54, 39.73], [-5.22, -1.74, 39.56], [-6.47, -4.96, 38.9], [-10.21, -1.6, 38.68], [-5.62, -3.15, 37.98], [-3.31, -7.52, 37.72], [-7.91, -5.97, 37.03], [-8.77, -0.59, 36.81], [-2.92, -6.11, 36.14], [-6.97, -2.17, 35.96], [-10.17, -0.04, 35.24], [-7.93, -4.35, 35.01], [-4.68, -6.48, 34.32], [-5.24, -1.74, 34.1], [-6.47, -4.89, 33.49], [-10.13, -1.54, 33.07], [-5.87, -3.02, 32.46], [-3.34, -7.45, 32.27], [-7.99, -6.02, 31.77], [-8.79, -0.45, 31.16], [-3.25, -6.12, 30.52], [-10.31, 0.54, 29.96], [-4.53, -7.52, 28.63], [-5.87, 0.7, 49.05], [-8.22, 1.36, 48.63], [-4.1, 1.64, 47.56], [-7.52, 2.81, 47.16], [-2.56, 0.01, 46.39], [-5.65, 2.2, 46.12], [-3.28, -2.4, 45.98], [-9.21, 2.25, 45.26], [-5.14, -12.68, 44.94], [-1.86, -2.8, 44.38], [-5.62, 0.59, 44.12], [-1.02, -1.01, 43.4], [-7.92, 1.22, 43.18], [-3.3, -3.78, 42.49], [-4.16, 1.6, 42.27], [-7.53, 2.63, 41.6], [-2.36, 0.01, 41.42], [-5.55, 2.19, 40.72], [-3.25, -2.19, 40.44], [-9.27, 2.2, 39.73], [-5.22, -12.67, 39.56], [-1.86, -2.77, 38.9], [-5.6, 0.59, 38.68], [-1.01, -0.97, 37.98], [-7.92, 1.22, 37.72], [-3.3, -3.78, 37.03], [-4.16, 1.6, 36.81], [-7.53, 2.63, 36.14], [-2.36, 0.01, 35.96], [-5.58, 2.14, 35.26], [-3.26, -2.21, 34.96], [-9.28, 2.18, 34.29], [-0.61, 0.33, 34.07], [-1.87, -2.8, 33.38], [-5.58, 0.56, 33.16], [-1.16, -0.93, 32.38], [-7.91, 1.26, 32.25], [-3.58, -3.94, 31.81], [-3.95, 1.42, 31.37], [-7.4, 2.73, 30.73], [-5.35, 2.22, 29.93], [-9.58, 2.86, 29.35]], "largest_force_eV_per_A": 0.057}, "notes_on_the_results": {"warnings": ["CdP₂'s bare levels, and so the dipole, are those of its partly filled plane, and may be far from a real surface's. So may the line-up, where the crystals hardly bond.", "The joined cell has rearranged, moving an atom of Hg in HgCdTe₂ by 4.1 Å, and another search could end elsewhere.", "The crystals have begun to react or mix, and the values include that. These atoms have lost at least half of their shortest bonds to their own crystal, and are bonded to the other: 1 Hg of HgCdTe₂ (from Te to Cd)."]}, "run_times": ["structure search with the learned potential PET-MAD and D3 (226 atoms): 556 s on 16 vCPUs (AMD EPYC).", "r²SCAN+rVV10 potentials and edges of a bulk crystal in our DFT code, 2 runs (4 to 12 atoms): 4 to 7 s each on 16 vCPUs (AMD EPYC).", "HSE06 band edges of a bulk crystal in our DFT code, 2 runs (4 to 12 atoms): 8 to 13 s each on 16 vCPUs (AMD EPYC).", "r²SCAN+rVV10 relaxation of a slab in our DFT code, 5 runs (100 to 226 atoms): 161 to 2,331 s each on 16 vCPUs (AMD EPYC, Intel Xeon).", "r²SCAN+rVV10 single point of a slab in our DFT code, 5 runs (100 to 226 atoms): 112 to 690 s each on 16 vCPUs (Intel Xeon)."]}